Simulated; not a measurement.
{"formula": "Al2GeS4", "space_group": "Cccm", "property": "lattice thermal conductivity", "of": {"temperature_K": 300}, "method": {"name": "harmonic phonons by finite displacements in r²SCAN", "program": "Our DFT code for the forces and phonopy 4.13 for the interpolation, with our own scripts for the force constants and sums", "known_error": "In our tests of r²SCAN, 11 of 136 crystals with a measured structure had an imaginary mode, and in 7 crystals whose lowest mode was at 20i to 73i cm⁻¹, VASP's lay within 9 cm⁻¹ of it."}, "notes": ["Wavevectors q are in the reciprocal axes of the conventional cell.", "The remaining notes are on the crystal's structure and ground state.", "The gap in r²SCAN is typically 20 to 30% too narrow, by our tests."], "caution": "Some of these results are doubtful; see the notes after them.", "values": {"conductivity_W_per_m_K": null}, "structure": {"cell": {"a": 5.944, "b": 9.948, "c": 9.92}, "sites": [["Al", "8l", 0.0016, 0.265, 0], ["Ge", "4a", 0, 0, 0.25], ["S", "8k", 0.25, 0.25, 0.1719], ["S", "8l", 0.2266, 0.9201, 0]], "relaxed_in": "r²SCAN", "starting_structure": "a guess, made by putting other elements into another crystal's structure, and relaxing or resizing it with learned potentials"}, "ground_state": {"method": "r²SCAN", "program": "our DFT code", "energy_above_hull_meV_per_atom": 128, "magnetic_order": "none"}, "notes_on_the_results": {"notes": ["No conductivity was calculated, since the Boltzmann equation needs every phonon to be real.", "There are imaginary modes at 6 of the 6 wavevectors that were calculated. The lowest calculated mode is 136i cm⁻¹ at q = (0, 0, 1/2). It has 73% of its kinetic energy on Ge and 24% on S, and moves the atoms mostly along b. Ge moves furthest. So the crystal would distort at 0 K, unless zero-point motion prevents it. Heat can make such a structure stable, which harmonic phonons can't show."]}, "run_times": {"this_property": ["Our DFT code, r²SCAN single point (14 atoms, 128 k-points): 22 s on 4 vCPUs (AMD EPYC).", "Our DFT code, r²SCAN single point, 57 runs: from 11 s (14 atoms, 128 k-points) to 25 s (28 atoms, 64 k-points) on 16 vCPUs (AMD EPYC), summing to 17 min.", "Our DFT code, r²SCAN DFPT permittivity and Born charges with their ground state (14 atoms, 48 k-points, further k-points of its own for the field's response): 19 s on 16 vCPUs (AMD EPYC).", "phonopy, phonon spectrum and thermal properties from given force constants (14 atoms): 3 s on 4 vCPUs (AMD EPYC).", "phonopy, phonon density of states from given force constants (14 atoms): 3 s on 4 vCPUs (AMD EPYC).", "Together these used 4.6 vCPU-hours."]}}